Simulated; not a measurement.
{"material": "C2/c Lu₂SiO₅(10-1) on I-42d AgAlTe₂(101)", "family": "junctions of semiconductors and insulators", "design": {"substrate": "AgAlTe2", "film": "Lu2SiO5", "fit": 1}, "method": "One abrupt interface between two stoichiometric slabs in vacuum, at 0 K, with the film strained to the substrate. Indices are on the axes of each space group's standard setting. Each crystal was relaxed beforehand in r²SCAN+rVV10 in VASP. The learned potential PET-MAD ranked its faces and endings, and with D3 chose the arrangement, and but for magnetic metals and some other magnets set the film's thinning and inner displacements and each slab's far face, which DFT holds as they are. r²SCAN+rVV10 in our DFT code (PAW, 480 eV, dipole correction) relaxed up to 6 Å on each side of the interface, and the same atoms of each slab alone, for up to three pairs of endings. The values are those of the pair with the highest work of separation less the cost of its two cuts, which is the potential's less what the bare slabs gain in DFT. Band edges are those of the unstrained bulk crystals in HSE06, plus any spin–orbit shift from r²SCAN in VASP, lined up by the atoms' potentials in each slab's middle, and followed to the interface along any field there.", "check_against_measurements": {"summary": "The valence offsets were compared with published measurements on 103 pairs, whatever face was measured, and the conduction offsets on 40, many of them derived from measured gaps. They were 0.91 and 0.93 eV off (root mean square). Half of the valence offsets were within 0.38 eV, but 19 missed by over 1 eV, and the worst by 3.9 eV. Sorted afterwards, those with a face that is said to be made neutral by a partly filled plane, or with a warning of a field, did no better than predicting no change, and those with a gap of over 6 eV were about 1.2 eV off. The work and the dipole are unchecked. About a fifth of the library was added after this comparison: most of its magnets, ordered alloys and semimetals, every crystal of over 24 atoms, and those with Pr, Nd or a noble gas.", "properties": {"valence offset": {"bar": "missed, with a mean error in a change of 0.92 eV, against a bar of 0.35 and 1.76 for predicting no change", "least_change_taken_as_resolved": "0.95 eV"}, "conduction offset": {"bar": "missed, with a mean error in a change of 0.70 eV, against a bar of 0.35 and 1.42 for predicting no change", "least_change_taken_as_resolved": "0.95 eV"}}}, "known_limit": "Where our DFT code holds a lanthanide's 4f shell in the core, it uses pslibrary's PAW files with an added f projector. That projector was set by agreement with VASP, so a repeat in VASP isn't wholly independent. Our DFT code often warns that a k-mesh, which is shifted off Γ, lacks the crystal's symmetry. For 107 bulk crystals with that warning, the HSE06 gaps were within 0.1 eV of VASP's. Its effect on the slabs is untested.", "warnings": ["The 4f electrons of Lu are held in the core, as for a trivalent atom, by pslibrary's PAW files with an added f projector that was set by agreement with VASP.", "Only those faces of Lu₂SiO₅ that have small cells were tried, so it may have one of lower energy.", "Nothing tests how far the two crystals would react in time, or whether this interface could be grown. Other faces, endings or oxygen contents can give very different values."], "caution": "Some of these results are doubtful; see the notes after them.", "substrate": {"formula": "AgAlTe2", "space_group": "I-42d", "lattice_lengths_A": [6.338, 6.338, 12.03], "face": "(101)", "cells_in_the_ending": 1, "outer_planes_before_relaxing": "Te, Al at 0.6 Å, Te at 1.3 Å, Al at 2.0 Å", "on_the_relaxed_bare_face": "each element's outermost atom lies at a depth of 0.0 Å for Te, 1.3 Å for Al and 3.2 Å for Ag", "hse06_gap_eV": 1.96, "r2scan_rvv10_gap_without_spin_orbit_coupling_eV": 1.71, "spin_orbit_coupling_included": true, "bare_ionisation_energy_eV": 5.55, "bare_electron_affinity_eV": 3.58}, "film": {"formula": "Lu2SiO5", "space_group": "C2/c", "lattice_lengths_A": [14.141, 6.564, 10.09], "face": "(10-1)", "cells_in_the_ending": 1, "outer_planes_before_relaxing": "O₄, Lu₂ at 0.4 Å, Si₂O₂ at 1.0 Å, Lu₂O₂ at 1.7 Å", "on_the_relaxed_bare_face": "each element's outermost atom lies at a depth of 0.0 Å for O, 0.6 Å for Lu and 0.9 Å for Si", "note": "The lattice lengths are the unstrained crystal's, and the bare levels the strained film's.", "hse06_gap_eV": 6.52, "r2scan_rvv10_gap_without_spin_orbit_coupling_eV": 5.37, "spin_orbit_coupling_included": true, "bare_ionisation_energy_eV": 8.2, "bare_electron_affinity_eV": 1.68}, "fit": "2 cells of Lu₂SiO₅(10-1) on 4 of AgAlTe₂(101), with [101] along [010], in 172.4 Å² and 384 atoms; the film is strained by +3.6% and +3.5% in the plane and −2.2% along its normal", "values": {"valence_offset_eV": -3.15, "conduction_offset_eV": 1.41, "work_of_separation_J_per_m2": 0.67, "shortest_distance_across_A": 1.77, "interface_dipole_eV": -0.49, "alignment": "straddling (type I), with the lower conduction edge in AgAlTe₂ and the higher valence edge in AgAlTe₂"}, "standard_errors": {}, "definitions": {"valence_offset_eV": "The film's valence edge less the substrate's.", "conduction_offset_eV": "The film's conduction edge less the substrate's.", "work_of_separation_J_per_m2": "The energy to part the interface into two relaxed slabs, with the film still strained.", "shortest_distance_across_A": "The shortest distance between an atom of the substrate and one of the film.", "interface_dipole_eV": "How far joining raises the film's levels against the substrate's, from where a common vacuum level puts them."}, "search": ["the learned potential PET-MAD, with D3's dispersion, relaxed 64 placings of 2 pairs of endings, and has a work of separation of 0.65 J/m² for this one", "AgAlTe₂ ends, before relaxing and in one cell of its face, in Te, Al at 0.6 Å, Te at 1.3 Å, Al at 2.0 Å", "Lu₂SiO₅ ends, before relaxing and in one cell of its face, in O₄, Lu₂ at 0.4 Å, Si₂O₂ at 1.0 Å, Lu₂O₂ at 1.7 Å"], "other_endings": ["in the same DFT with AgAlTe₂ ending in Ag, Te at 0.7 Å, Ag at 1.4 Å, Te at 2.2 Å, which ranks 0.24 J/m² behind: valence offset −2.95 eV, conduction offset +1.60 eV, dipole −0.19 eV and work of separation 0.43 J/m², with a bare ionisation energy of 5.44 eV for AgAlTe₂ and O–Ag nearest across (its joined cell's furthest atom, of Ag, moved 2.11 Å; less sure, for a rearranged joined cell and a rearranged bare slab)"], "bonding": "shortest distance across 1.77 Å (O–Al, the film's atom first); contacts within 1.17 times their covalent radii and 0.7 Å of both atoms' shortest: O–Al 1.7 per nm² at 1.77–1.81 Å, Lu–Te 4.1 per nm² at 3.05–3.68 Å", "structure": {"cell_A": [[-12.676, 0.0, 0.0], [0.0, -13.597, 0.0], [0.0, 0.0, 56.0]], "symbols": "Ag Te Ag Te Al Te Al Te Ag Te Ag Te Al Te Al Te Ag Te Ag Te Al Te Al Te Ag Te Ag Te Al Te Al Te Ag Te Ag Te Al Te Al Te Ag Te Ag Te Al Te Al Te Ag Te Ag Te Al Te Al Te Ag Te Ag Te Al Te Al Te Ag Te Ag Te Al Te Al Te Ag Te Ag Te Al Te Al Te Ag Te Ag Te Al Te Al Te Ag Te Ag Te Al Te Al Te Ag Te Ag Te Al Te Al Te Ag Te Ag Te Al Te Al Te Ag Te Ag Te Al Te Al Te Ag Te Ag Te Al Te Al Te O O O O Lu Lu O O Si Si Lu Lu O O O O O O O O Lu Lu Si Si O O Lu Lu O O O O O O O O Lu Lu O O Si Si Lu Lu O O O O O O O O Lu Lu Si Si O O Lu Lu O O O O O O O O Lu Lu O O Si Si Lu Lu O O O O O O O O Lu Lu Si Si O O Lu Lu O O O O O O O O Lu Lu O O Si Si Lu Lu O O O O O O O O Lu Lu Si Si O O Lu Lu O O O O O O O O Lu Lu O O Si Si Lu Lu O O O O O O O O Lu Lu Si Si O O Lu Lu O O O O O O O O Lu Lu O O Si Si Lu Lu O O O O O O O O Lu Lu Si Si O O Lu Lu O O O O O O O O Lu Lu O O Si Si Lu Lu O O O O O O O O Lu Lu Si Si O O Lu Lu O O O O O O O O Lu Lu O O Si Si Lu Lu O O O O O O O O Lu Lu Si Si O O Lu Lu O O O O", "substrate_atoms": 128, "positions_from_the_learned_potential_A": [[-3.41, -4.37, 8.08], [-5.39, -2.88, 7.27], [-3.55, -1.52, 8.74], [-7.76, -5.7, 9.2], [-6.25, -3.53, 9.61], [-1.41, -1.51, 10.44], [-3.15, -6.19, 11.12], [-4.74, -4.19, 11.69], [-3.17, -2.06, 12.52], [-8.05, -6.79, 13.22], [-6.34, -4.72, 13.92], [-1.58, -2.6, 14.74], [-6.34, -0.59, 15.32], [-4.62, -5.32, 16.02], [-3.17, -3.25, 16.72], [-4.75, -1.24, 17.31], [-6.34, -5.91, 18.13], [-8.05, -3.84, 18.83], [-6.34, -1.77, 19.53], [-4.75, -6.44, 20.34], [-3.17, -4.43, 20.93], [-4.62, -2.36, 21.63], [-3.17, -0.29, 22.33], [-7.92, -5.08, 22.92], [-6.23, -3.02, 23.86], [-1.73, -0.92, 24.44], [-3.28, -5.59, 25.06], [-4.74, -3.53, 26.17], [-3.13, -1.42, 26.65], [-8.14, -6.21, 27.34], [-6.6, -4.17, 28.0], [-1.14, -2.08, 28.19], [-0.24, -11.17, 8.08], [-2.22, -9.67, 7.27], [-0.38, -8.32, 8.74], [-4.59, -12.49, 9.2], [-3.08, -10.33, 9.61], [-10.92, -8.3, 10.44], [-12.66, -12.99, 11.12], [-1.57, -10.99, 11.69], [-0.0, -8.86, 12.52], [-4.88, -13.59, 13.22], [-3.17, -11.52, 13.92], [-11.09, -9.39, 14.74], [-3.17, -7.39, 15.32], [-1.46, -12.11, 16.02], [-0.0, -10.05, 16.72], [-1.58, -8.04, 17.31], [-3.17, -12.71, 18.13], [-4.88, -10.64, 18.83], [-3.17, -8.57, 19.53], [-1.58, -13.24, 20.34], [-0.0, -11.23, 20.93], [-1.46, -9.16, 21.63], [-0.0, -7.09, 22.33], [-4.75, -11.88, 22.92], [-3.2, -9.73, 23.76], [-11.25, -7.82, 24.36], [-0.06, -12.39, 25.2], [-1.73, -10.26, 26.05], [-0.07, -8.3, 26.45], [-4.47, -12.85, 27.37], [-3.34, -10.42, 28.12], [-11.32, -9.0, 28.48], [-9.74, -4.37, 8.08], [-11.73, -2.88, 7.27], [-9.89, -1.52, 8.74], [-1.42, -5.7, 9.2], [-12.59, -3.53, 9.61], [-7.75, -1.51, 10.44], [-9.49, -6.19, 11.12], [-11.08, -4.19, 11.69], [-9.51, -2.06, 12.52], [-1.71, -6.79, 13.22], [-0.0, -4.72, 13.92], [-7.92, -2.6, 14.74], [-0.0, -0.59, 15.32], [-10.96, -5.32, 16.02], [-9.51, -3.25, 16.72], [-11.09, -1.24, 17.31], [-0.0, -5.91, 18.13], [-1.71, -3.84, 18.83], [-0.0, -1.77, 19.53], [-11.09, -6.44, 20.34], [-9.51, -4.43, 20.93], [-10.96, -2.36, 21.63], [-9.51, -0.29, 22.33], [-1.58, -5.08, 22.92], [-12.61, -3.02, 23.93], [-7.92, -0.83, 24.35], [-9.49, -5.87, 24.99], [-10.62, -3.47, 25.83], [-9.28, -1.27, 26.54], [-1.45, -6.16, 27.06], [-0.29, -3.93, 26.68], [-7.41, -1.69, 28.29], [-6.57, -11.17, 8.08], [-8.56, -9.67, 7.27], [-6.72, -8.32, 8.74], [-10.93, -12.49, 9.2], [-9.42, -10.33, 9.61], [-4.58, -8.3, 10.44], [-6.32, -12.99, 11.12], [-7.91, -10.99, 11.69], [-6.34, -8.86, 12.52], [-11.22, -13.59, 13.22], [-9.51, -11.52, 13.92], [-4.75, -9.39, 14.74], [-9.51, -7.39, 15.32], [-7.79, -12.11, 16.02], [-6.34, -10.05, 16.72], [-7.92, -8.04, 17.31], [-9.51, -12.71, 18.13], [-11.22, -10.64, 18.83], [-9.51, -8.57, 19.53], [-7.92, -13.24, 20.34], [-6.34, -11.23, 20.93], [-7.79, -9.16, 21.63], [-6.34, -7.09, 22.33], [-11.09, -11.88, 22.92], [-9.44, -9.83, 23.75], [-4.96, -7.66, 24.45], [-6.23, -12.4, 25.26], [-7.84, -10.24, 25.95], [-6.5, -8.08, 26.54], [-10.81, -12.89, 27.24], [-9.4, -10.73, 27.95], [-5.03, -8.43, 28.61], [-3.32, -8.76, 48.55], [-9.66, -9.23, 48.56], [-0.64, -7.89, 48.72], [-6.98, -10.08, 48.73], [-5.37, -8.86, 48.08], [-11.72, -9.12, 48.09], [-12.18, -11.13, 47.81], [-5.84, -0.05, 47.81], [-2.0, -8.12, 47.87], [-8.33, -9.86, 47.88], [-7.82, -13.3, 46.99], [-1.49, -11.48, 46.99], [-1.44, -9.25, 46.74], [-7.78, -8.73, 46.75], [-8.76, -11.25, 47.06], [-2.43, -13.53, 47.04], [-10.05, -13.58, 46.33], [-3.72, -11.2, 46.32], [-4.84, -8.75, 45.94], [-11.17, -9.23, 45.96], [-10.84, -11.51, 46.12], [-4.5, -13.27, 46.1], [-4.17, -10.09, 45.21], [-10.51, -7.89, 45.22], [-6.69, -13.35, 45.27], [-0.35, -11.44, 45.28], [-0.73, -8.98, 44.69], [-7.07, -9.01, 44.7], [-5.5, -10.62, 44.42], [-11.83, -7.37, 44.42], [-2.92, -9.71, 44.26], [-9.26, -8.28, 44.27], [-10.57, -11.68, 43.87], [-4.23, -13.1, 43.85], [-8.01, -10.81, 43.69], [-1.66, -0.39, 43.66], [-0.07, -12.39, 43.42], [-6.44, -12.39, 43.42], [-6.84, -7.94, 42.88], [-0.49, -10.06, 42.88], [-9.33, -11.32, 42.88], [-2.98, -13.47, 42.86], [-2.67, -9.91, 42.1], [-9.0, -8.06, 42.11], [-8.77, -12.63, 42.04], [-2.38, -12.16, 42.04], [-3.47, -7.83, 41.81], [-9.78, -10.18, 41.81], [-4.78, -10.16, 41.46], [-11.15, -7.81, 41.47], [-12.16, -12.16, 41.23], [-5.87, -12.62, 41.24], [-5.59, -8.08, 41.18], [-11.93, -9.92, 41.16], [-11.6, -13.47, 40.4], [-5.27, -11.31, 40.41], [-1.41, -10.05, 40.39], [-7.76, -7.92, 40.39], [-8.18, -12.4, 39.85], [-1.81, -12.39, 39.86], [-0.25, -0.41, 39.6], [-6.6, -10.84, 39.59], [-10.35, -13.04, 39.44], [-4.0, -11.67, 39.46], [-5.33, -8.35, 39.01], [-11.68, -9.72, 38.99], [-2.76, -7.37, 38.84], [-9.09, -10.55, 38.85], [-7.5, -8.99, 38.59], [-1.2, -8.99, 38.59], [-1.6, -11.34, 38.06], [-7.93, -13.46, 38.06], [-4.09, -7.92, 38.05], [-10.42, -10.07, 38.04], [-10.1, -13.31, 37.27], [-3.76, -11.46, 37.28], [-3.53, -9.23, 37.22], [-9.82, -8.76, 37.21], [-10.9, -11.23, 36.98], [-4.54, -13.58, 36.98], [-12.22, -13.56, 36.64], [-5.91, -11.21, 36.64], [-6.92, -8.76, 36.4], [-0.63, -9.22, 36.41], [-0.35, -11.48, 36.35], [-6.69, -13.32, 36.34], [-6.36, -10.07, 35.57], [-0.03, -7.91, 35.59], [-8.85, -13.45, 35.56], [-2.52, -11.32, 35.56], [-2.92, -8.99, 34.96], [-9.26, -9.0, 35.05], [-7.66, -10.57, 34.72], [-1.35, -7.42, 34.77], [-5.09, -9.71, 34.6], [-11.45, -8.3, 34.62], [-0.12, -11.69, 34.19], [-6.47, -13.11, 34.11], [-10.2, -10.76, 34.0], [-3.9, -0.47, 34.02], [-2.3, -12.51, 33.83], [-8.67, -12.43, 33.72], [-8.95, -7.97, 33.24], [-2.86, -9.79, 32.89], [-11.53, -11.33, 33.24], [-5.2, -13.52, 33.21], [-5.02, -9.97, 32.5], [-11.14, -8.14, 32.41], [-10.88, -12.68, 32.54], [-4.51, -12.15, 32.52], [-5.63, -7.91, 32.21], [-12.0, -10.23, 32.12], [-7.15, -10.16, 31.56], [-0.52, -7.86, 31.61], [-1.69, -12.13, 31.81], [-8.16, -12.63, 31.52], [-7.82, -8.08, 31.51], [-1.41, -9.93, 31.33], [-1.08, -13.41, 30.93], [-7.42, -11.47, 30.61], [-2.89, -10.72, 29.81], [-9.76, -7.8, 30.75], [-10.44, -12.69, 30.35], [-3.95, -12.54, 30.39], [-2.44, -0.4, 30.24], [-8.67, -11.19, 29.52], [-12.51, -12.82, 30.12], [-6.0, -11.95, 30.07], [-3.32, -1.96, 48.55], [-9.66, -2.43, 48.56], [-0.64, -1.09, 48.72], [-6.98, -3.29, 48.73], [-5.37, -2.06, 48.08], [-11.72, -2.32, 48.09], [-12.18, -4.34, 47.81], [-5.84, -6.84, 47.81], [-2.0, -1.32, 47.87], [-8.33, -3.06, 47.88], [-7.82, -6.5, 46.99], [-1.49, -4.68, 46.99], [-1.44, -2.45, 46.74], [-7.78, -1.93, 46.75], [-8.76, -4.45, 47.06], [-2.43, -6.73, 47.04], [-10.05, -6.78, 46.33], [-3.72, -4.4, 46.32], [-4.84, -1.96, 45.94], [-11.17, -2.43, 45.96], [-10.84, -4.71, 46.12], [-4.5, -6.47, 46.1], [-4.17, -3.29, 45.21], [-10.51, -1.09, 45.22], [-6.69, -6.55, 45.27], [-0.35, -4.64, 45.28], [-0.73, -2.18, 44.69], [-7.07, -2.21, 44.7], [-5.5, -3.83, 44.42], [-11.83, -0.57, 44.42], [-2.92, -2.91, 44.26], [-9.26, -1.48, 44.27], [-10.57, -4.88, 43.87], [-4.23, -6.3, 43.85], [-8.01, -4.01, 43.69], [-1.66, -7.19, 43.66], [-0.07, -5.59, 43.42], [-6.44, -5.59, 43.42], [-6.84, -1.14, 42.88], [-0.49, -3.27, 42.88], [-9.33, -4.52, 42.88], [-2.98, -6.67, 42.86], [-2.67, -3.11, 42.1], [-9.0, -1.27, 42.11], [-8.77, -5.83, 42.04], [-2.38, -5.36, 42.04], [-3.47, -1.03, 41.81], [-9.78, -3.38, 41.81], [-4.78, -3.36, 41.46], [-11.15, -1.01, 41.47], [-12.16, -5.36, 41.23], [-5.87, -5.82, 41.24], [-5.59, -1.28, 41.18], [-11.93, -3.12, 41.16], [-11.6, -6.67, 40.4], [-5.27, -4.51, 40.41], [-1.41, -3.25, 40.39], [-7.76, -1.12, 40.39], [-8.18, -5.6, 39.85], [-1.81, -5.59, 39.86], [-0.25, -7.21, 39.6], [-6.6, -4.04, 39.59], [-10.35, -6.24, 39.44], [-4.0, -4.87, 39.46], [-5.33, -1.55, 39.01], [-11.68, -2.92, 38.99], [-2.76, -0.57, 38.84], [-9.09, -3.75, 38.85], [-7.5, -2.19, 38.59], [-1.2, -2.19, 38.59], [-1.6, -4.54, 38.06], [-7.93, -6.67, 38.06], [-4.09, -1.12, 38.05], [-10.42, -3.27, 38.04], [-10.1, -6.51, 37.27], [-3.76, -4.66, 37.28], [-3.53, -2.43, 37.22], [-9.82, -1.96, 37.21], [-10.9, -4.43, 36.98], [-4.54, -6.78, 36.98], [-12.22, -6.76, 36.64], [-5.91, -4.41, 36.64], [-6.92, -1.96, 36.4], [-0.63, -2.42, 36.41], [-0.35, -4.68, 36.35], [-6.69, -6.52, 36.34], [-6.36, -3.27, 35.57], [-0.03, -1.11, 35.59], [-8.85, -6.65, 35.56], [-2.52, -4.52, 35.56], [-2.94, -2.26, 35.03], [-9.26, -2.2, 35.03], [-7.7, -3.79, 34.79], [-1.38, -0.62, 34.82], [-5.12, -2.93, 34.56], [-11.45, -1.52, 34.64], [-0.04, -4.95, 34.17], [-6.42, -6.3, 34.18], [-10.18, -3.95, 33.88], [-3.85, -7.14, 34.05], [-2.23, -5.59, 33.76], [-8.6, -5.59, 33.74], [-8.98, -1.18, 33.19], [-2.71, -3.18, 33.13], [-11.52, -4.55, 33.13], [-5.19, -6.7, 33.23], [-4.82, -3.1, 32.31], [-11.19, -1.44, 32.44], [-10.85, -5.87, 32.37], [-4.64, -5.42, 32.33], [-5.61, -0.96, 32.02], [-12.05, -3.44, 32.06], [-6.99, -3.32, 31.64], [-0.6, -1.06, 31.89], [-1.56, -5.3, 31.72], [-7.63, -5.91, 31.72], [-7.93, -1.3, 31.38], [-1.56, -3.08, 31.36], [-1.03, -6.54, 30.75], [-7.47, -4.6, 30.75], [-3.58, -3.59, 30.58], [-9.99, -1.04, 30.7], [-10.39, -5.93, 30.12], [-4.0, -5.57, 30.26], [-2.42, -6.98, 30.05], [-8.91, -4.4, 30.06], [-12.46, -5.96, 29.9], [-6.2, -4.83, 29.64]], "relaxed_positions_A": [[-3.41, -4.37, 8.08], [-5.39, -2.88, 7.27], [-3.55, -1.52, 8.74], [-7.76, -5.7, 9.2], [-6.25, -3.53, 9.61], [-1.41, -1.51, 10.44], [-3.15, -6.19, 11.12], [-4.74, -4.19, 11.69], [-3.17, -2.06, 12.52], [-8.05, -6.79, 13.22], [-6.34, -4.72, 13.92], [-1.58, -2.6, 14.74], [-6.34, -0.59, 15.32], [-4.62, -5.32, 16.02], [-3.17, -3.25, 16.72], [-4.75, -1.24, 17.31], [-6.34, -5.91, 18.13], [-8.05, -3.84, 18.83], [-6.34, -1.77, 19.53], [-4.75, -6.44, 20.34], [-3.17, -4.43, 20.93], [-4.62, -2.36, 21.63], [-3.17, -0.29, 22.33], [-7.92, -5.08, 22.92], [-6.18, -3.05, 23.88], [-1.75, -0.95, 24.47], [-3.27, -5.59, 25.04], [-4.71, -3.55, 26.24], [-3.1, -1.41, 26.72], [-8.17, -6.22, 27.35], [-6.63, -4.16, 27.99], [-1.11, -2.16, 28.25], [-0.24, -11.17, 8.08], [-2.22, -9.67, 7.27], [-0.38, -8.32, 8.74], [-4.59, -12.49, 9.2], [-3.08, -10.33, 9.61], [-10.92, -8.3, 10.44], [-12.66, -12.99, 11.12], [-1.57, -10.99, 11.69], [0.0, -8.86, 12.52], [-4.88, -13.59, 13.22], [-3.17, -11.52, 13.92], [-11.09, -9.39, 14.74], [-3.17, -7.39, 15.32], [-1.46, -12.11, 16.02], [0.0, -10.05, 16.72], [-1.58, -8.04, 17.31], [-3.17, -12.71, 18.13], [-4.88, -10.64, 18.83], [-3.17, -8.57, 19.53], [-1.58, -13.24, 20.34], [0.0, -11.23, 20.93], [-1.46, -9.16, 21.63], [0.0, -7.09, 22.33], [-4.75, -11.88, 22.92], [-3.2, -9.72, 23.75], [-11.22, -7.86, 24.33], [-0.07, -12.42, 25.18], [-1.74, -10.3, 26.04], [-0.03, -8.37, 26.41], [-4.47, -12.85, 27.41], [-3.32, -10.4, 28.14], [-11.28, -9.05, 28.46], [-9.74, -4.37, 8.08], [-11.73, -2.88, 7.27], [-9.89, -1.52, 8.74], [-1.42, -5.7, 9.2], [-12.59, -3.53, 9.61], [-7.75, -1.51, 10.44], [-9.49, -6.19, 11.12], [-11.08, -4.19, 11.69], [-9.51, -2.06, 12.52], [-1.71, -6.79, 13.22], [0.0, -4.72, 13.92], [-7.92, -2.6, 14.74], [0.0, -0.59, 15.32], [-10.96, -5.32, 16.02], [-9.51, -3.25, 16.72], [-11.09, -1.24, 17.31], [0.0, -5.91, 18.13], [-1.71, -3.84, 18.83], [0.0, -1.77, 19.53], [-11.09, -6.44, 20.34], [-9.51, -4.43, 20.93], [-10.96, -2.36, 21.63], [-9.51, -0.29, 22.33], [-1.58, -5.08, 22.92], [-12.59, -3.02, 23.9], [-7.92, -0.87, 24.36], [-9.5, -5.9, 24.97], [-10.65, -3.5, 25.83], [-9.31, -1.29, 26.54], [-1.46, -6.26, 27.02], [-0.29, -4.03, 26.75], [-7.44, -1.69, 28.3], [-6.57, -11.17, 8.08], [-8.56, -9.67, 7.27], [-6.72, -8.32, 8.74], [-10.93, -12.49, 9.2], [-9.42, -10.33, 9.61], [-4.58, -8.3, 10.44], [-6.32, -12.99, 11.12], [-7.91, -10.99, 11.69], [-6.34, -8.86, 12.52], [-11.22, -13.59, 13.22], [-9.51, -11.52, 13.92], [-4.75, -9.39, 14.74], [-9.51, -7.39, 15.32], [-7.79, -12.11, 16.02], [-6.34, -10.05, 16.72], [-7.92, -8.04, 17.31], [-9.51, -12.71, 18.13], [-11.22, -10.64, 18.83], [-9.51, -8.57, 19.53], [-7.92, -13.24, 20.34], [-6.34, -11.23, 20.93], [-7.79, -9.16, 21.63], [-6.34, -7.09, 22.33], [-11.09, -11.88, 22.92], [-9.39, -9.87, 23.75], [-4.96, -7.66, 24.46], [-6.2, -12.46, 25.25], [-7.79, -10.27, 25.94], [-6.51, -8.08, 26.55], [-10.81, -12.89, 27.21], [-9.36, -10.76, 27.92], [-5.04, -8.43, 28.63], [-3.36, -8.76, 48.47], [-9.7, -9.23, 48.48], [-0.69, -7.89, 48.64], [-7.02, -10.08, 48.65], [-5.42, -8.86, 48.0], [-11.76, -9.12, 48.01], [-12.22, -11.14, 47.73], [-5.88, -0.05, 47.73], [-2.04, -8.12, 47.79], [-8.38, -9.86, 47.8], [-7.86, -13.3, 46.91], [-1.53, -11.48, 46.91], [-1.48, -9.25, 46.66], [-7.82, -8.73, 46.67], [-8.8, -11.25, 46.98], [-2.47, -13.53, 46.96], [-10.09, -13.58, 46.25], [-3.76, -11.2, 46.24], [-4.88, -8.75, 45.86], [-11.21, -9.23, 45.88], [-10.88, -11.51, 46.04], [-4.54, -13.27, 46.02], [-4.22, -10.09, 45.13], [-10.55, -7.89, 45.14], [-6.73, -13.35, 45.19], [-0.39, -11.44, 45.2], [-0.78, -8.98, 44.61], [-7.11, -9.01, 44.62], [-5.54, -10.63, 44.34], [-11.87, -7.37, 44.34], [-2.96, -9.71, 44.18], [-9.3, -8.28, 44.19], [-10.62, -11.68, 43.79], [-4.27, -13.1, 43.77], [-8.05, -10.81, 43.61], [-1.7, -0.39, 43.58], [-0.11, -12.39, 43.34], [-6.49, -12.39, 43.34], [-6.88, -7.94, 42.8], [-0.53, -10.06, 42.8], [-9.37, -11.32, 42.8], [-3.03, -13.47, 42.78], [-2.71, -9.91, 42.02], [-9.05, -8.06, 42.03], [-8.81, -12.63, 41.96], [-2.43, -12.16, 41.96], [-3.51, -7.83, 41.73], [-9.82, -10.18, 41.73], [-4.83, -10.16, 41.38], [-11.19, -7.81, 41.39], [-12.2, -12.16, 41.15], [-5.91, -12.62, 41.16], [-5.63, -8.08, 41.1], [-11.97, -9.92, 41.08], [-11.64, -13.47, 40.32], [-5.31, -11.31, 40.33], [-1.46, -10.05, 40.31], [-7.8, -7.92, 40.31], [-8.22, -12.4, 39.77], [-1.85, -12.39, 39.78], [-0.29, -0.41, 39.52], [-6.64, -10.84, 39.52], [-10.4, -13.04, 39.36], [-4.05, -11.67, 39.38], [-5.37, -8.35, 38.93], [-11.73, -9.72, 38.91], [-2.81, -7.37, 38.77], [-9.13, -10.55, 38.77], [-7.55, -8.99, 38.51], [-1.25, -8.99, 38.51], [-1.64, -11.34, 37.98], [-7.97, -13.46, 37.98], [-4.13, -7.92, 37.97], [-10.46, -10.07, 37.96], [-10.14, -13.31, 37.19], [-3.81, -11.46, 37.2], [-3.57, -9.23, 37.14], [-9.86, -8.76, 37.13], [-10.95, -11.23, 36.91], [-4.58, -13.58, 36.9], [-12.26, -13.56, 36.56], [-5.95, -11.21, 36.56], [-6.96, -8.76, 36.32], [-0.67, -9.22, 36.33], [-0.39, -11.48, 36.28], [-6.73, -13.32, 36.26], [-6.4, -10.07, 35.49], [-0.07, -7.91, 35.51], [-8.89, -13.45, 35.48], [-2.56, -11.32, 35.48], [-2.99, -8.99, 34.86], [-9.3, -8.99, 34.98], [-7.72, -10.57, 34.67], [-1.4, -7.43, 34.69], [-5.15, -9.72, 34.5], [-11.48, -8.3, 34.55], [-0.14, -11.7, 34.14], [-6.5, -13.11, 34.08], [-10.22, -10.76, 33.97], [-3.92, -0.49, 34.01], [-2.35, -12.52, 33.78], [-8.7, -12.43, 33.67], [-9.01, -7.96, 33.2], [-2.92, -9.77, 32.84], [-11.55, -11.32, 33.2], [-5.21, -13.52, 33.18], [-5.08, -9.99, 32.4], [-11.17, -8.11, 32.37], [-10.87, -12.66, 32.49], [-4.48, -12.16, 32.53], [-5.69, -7.93, 32.19], [-12.03, -10.2, 32.11], [-7.27, -10.14, 31.62], [-0.56, -7.85, 31.58], [-1.7, -12.12, 31.79], [-8.13, -12.67, 31.49], [-7.88, -8.06, 31.5], [-1.44, -9.93, 31.35], [-1.08, -13.4, 30.92], [-7.42, -11.44, 30.63], [-2.87, -10.68, 29.82], [-9.8, -7.75, 30.74], [-10.43, -12.7, 30.3], [-3.91, -12.5, 30.39], [-2.44, -0.37, 30.23], [-8.64, -11.22, 29.5], [-12.49, -12.82, 30.13], [-5.91, -11.76, 30.21], [-3.36, -1.96, 48.47], [-9.7, -2.43, 48.48], [-0.69, -1.09, 48.64], [-7.02, -3.29, 48.65], [-5.42, -2.06, 48.0], [-11.76, -2.32, 48.01], [-12.22, -4.34, 47.73], [-5.88, -6.84, 47.73], [-2.04, -1.32, 47.79], [-8.38, -3.06, 47.8], [-7.86, -6.5, 46.91], [-1.53, -4.68, 46.91], [-1.48, -2.45, 46.66], [-7.82, -1.93, 46.67], [-8.8, -4.45, 46.98], [-2.47, -6.73, 46.96], [-10.09, -6.78, 46.25], [-3.76, -4.4, 46.24], [-4.88, -1.96, 45.86], [-11.21, -2.43, 45.88], [-10.88, -4.71, 46.04], [-4.54, -6.47, 46.02], [-4.22, -3.29, 45.13], [-10.55, -1.1, 45.14], [-6.73, -6.55, 45.19], [-0.39, -4.64, 45.2], [-0.78, -2.18, 44.61], [-7.11, -2.21, 44.62], [-5.54, -3.83, 44.34], [-11.87, -0.57, 44.34], [-2.96, -2.91, 44.18], [-9.3, -1.48, 44.19], [-10.62, -4.88, 43.79], [-4.27, -6.3, 43.77], [-8.05, -4.01, 43.61], [-1.7, -7.19, 43.58], [-0.11, -5.59, 43.34], [-6.49, -5.59, 43.34], [-6.88, -1.14, 42.8], [-0.53, -3.27, 42.8], [-9.37, -4.52, 42.8], [-3.03, -6.67, 42.78], [-2.71, -3.11, 42.02], [-9.05, -1.27, 42.03], [-8.81, -5.83, 41.96], [-2.43, -5.36, 41.96], [-3.51, -1.03, 41.73], [-9.82, -3.38, 41.73], [-4.83, -3.36, 41.38], [-11.19, -1.01, 41.39], [-12.2, -5.36, 41.15], [-5.91, -5.82, 41.16], [-5.63, -1.28, 41.1], [-11.97, -3.12, 41.08], [-11.64, -6.67, 40.32], [-5.31, -4.51, 40.33], [-1.46, -3.25, 40.31], [-7.8, -1.12, 40.31], [-8.22, -5.6, 39.77], [-1.85, -5.59, 39.78], [-0.29, -7.21, 39.52], [-6.64, -4.04, 39.52], [-10.4, -6.24, 39.36], [-4.05, -4.87, 39.38], [-5.37, -1.55, 38.93], [-11.73, -2.92, 38.91], [-2.81, -0.58, 38.77], [-9.13, -3.75, 38.77], [-7.55, -2.19, 38.51], [-1.25, -2.19, 38.51], [-1.64, -4.54, 37.98], [-7.97, -6.67, 37.98], [-4.13, -1.12, 37.97], [-10.46, -3.27, 37.96], [-10.14, -6.51, 37.19], [-3.81, -4.67, 37.2], [-3.57, -2.43, 37.14], [-9.86, -1.96, 37.13], [-10.95, -4.43, 36.91], [-4.58, -6.78, 36.9], [-12.26, -6.76, 36.56], [-5.95, -4.41, 36.56], [-6.96, -1.96, 36.32], [-0.67, -2.42, 36.33], [-0.39, -4.68, 36.28], [-6.73, -6.52, 36.26], [-6.4, -3.27, 35.49], [-0.07, -1.12, 35.51], [-8.89, -6.65, 35.48], [-2.56, -4.52, 35.48], [-2.98, -2.26, 34.97], [-9.3, -2.2, 34.97], [-7.75, -3.79, 34.72], [-1.43, -0.62, 34.75], [-5.15, -2.94, 34.5], [-11.48, -1.52, 34.58], [-0.08, -4.93, 34.15], [-6.46, -6.3, 34.14], [-10.21, -3.96, 33.88], [-3.88, -7.13, 33.99], [-2.27, -5.59, 33.71], [-8.65, -5.6, 33.69], [-9.02, -1.19, 33.16], [-2.75, -3.18, 33.1], [-11.55, -4.53, 33.12], [-5.23, -6.7, 33.17], [-4.84, -3.1, 32.29], [-11.21, -1.4, 32.4], [-10.89, -5.86, 32.36], [-4.69, -5.41, 32.27], [-5.63, -0.98, 32.0], [-12.06, -3.4, 32.06], [-6.99, -3.31, 31.64], [-0.61, -1.05, 31.88], [-1.5, -5.26, 31.74], [-7.67, -5.9, 31.7], [-7.95, -1.32, 31.38], [-1.58, -3.08, 31.37], [-1.04, -6.5, 30.74], [-7.49, -4.58, 30.75], [-3.59, -3.58, 30.6], [-9.99, -1.02, 30.7], [-10.41, -5.89, 30.12], [-4.06, -5.52, 30.2], [-2.47, -6.87, 30.06], [-8.94, -4.35, 30.09], [-12.46, -5.94, 29.88], [-6.24, -4.82, 29.64]], "largest_force_eV_per_A": 0.072}, "notes_on_the_results": {"warnings": ["In the slab of Lu₂SiO₅, the elements' potentials have shifted from the bulk's by amounts that differ by 0.33 eV, and their mean places its edges.", "The joined cell has rearranged, moving an atom of Al in AgAlTe₂ by 1.2 Å and an atom of O in Lu₂SiO₅ by 1.3 Å, and another search could end elsewhere."]}, "run_times": ["structure search with the learned potential PET-MAD and D3 (384 atoms): 1,674 s on 16 vCPUs (AMD EPYC).", "r²SCAN+rVV10 potentials and edges of a bulk crystal in our DFT code (8 atoms): 5 s on 16 vCPUs (AMD EPYC).", "HSE06 band edges of a bulk crystal in our DFT code (8 atoms): 17 s on 16 vCPUs (AMD EPYC).", "r²SCAN+rVV10 potentials and edges of a bulk crystal in our DFT code (32 atoms): 26 s on 16 vCPUs (AMD EPYC).", "HSE06 band edges of a bulk crystal in our DFT code (32 atoms): 62 s on 60 vCPUs (AMD EPYC).", "r²SCAN+rVV10 relaxation of a slab in our DFT code, 4 runs (384 atoms): 5,590 to 11,887 s each on 60 vCPUs (AMD EPYC, Intel Xeon).", "r²SCAN+rVV10 single point of a slab in our DFT code, 2 runs (384 atoms): 2,537 to 3,322 s each on 60 vCPUs (Intel Xeon).", "r²SCAN+rVV10 relaxation of a slab in our DFT code, 2 runs (128 atoms): 167 to 259 s each on 16 vCPUs (Intel Xeon).", "r²SCAN+rVV10 single point of a slab in our DFT code, 2 runs (128 atoms): 160 to 354 s each on 16 vCPUs (Intel Xeon).", "r²SCAN+rVV10 relaxation of a slab in our DFT code (256 atoms): 3,443 s on 16 vCPUs (Intel Xeon).", "r²SCAN+rVV10 single point of a slab in our DFT code (256 atoms): 1,509 s on 16 vCPUs (Intel Xeon)."]}